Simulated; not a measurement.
{"formula": "Pb4P6N12S", "space_group": "I-43m", "property": "effective masses", "method": {"name": "r²SCAN without spin–orbit coupling or phonons, as the bare bands' conductivity masses, averaged over each edge's carriers at 300 K", "program": "The DFT code and BoltzTraP2 26.3.1"}, "notes": ["The distance to the next band is the least at one k-point, among the states within 0.1 eV of the edge.", "Spin–orbit coupling on its heavy atoms can change the masses markedly.", "The remaining notes are on the crystal's structure and ground state.", "The gap in r²SCAN is typically 20 to 30% too narrow, by our tests.", "With spin–orbit coupling a gap in r²SCAN is usually too narrow, so it needn't be nearer the real one than the gap without."], "caution": "Some of these results are doubtful; see the notes after them.", "structure": {"cell": {"a": 8.868}, "sites": [["Pb", "8c", 0.1818, 0.1818, 0.1818], ["P", "12d", 0.25, 0.5, 0], ["N", "24g", 0.1505, 0.1505, 0.466], ["S", "2a", 0, 0, 0]], "relaxed_in": "r²SCAN", "starting_structure": "a guess, made by putting other elements into another crystal's structure, and relaxing or resizing it with learned potentials"}, "values": {"electron_mass_mₑ": 0.5, "electron_density_of_states_mass_mₑ": 0.8, "effective_density_of_conduction_states_at_300_K_per_cm3": 1.8e+19, "conduction_bottom_at": "H", "distance_to_the_next_conduction_band_eV": 0.0, "hole_mass_mₑ": 3.8, "hole_density_of_states_mass_mₑ": 8.6, "effective_density_of_valence_states_at_300_K_per_cm3": 6.3e+20, "valence_top_at": "N", "distance_to_the_next_valence_band_eV": 0.02}, "ground_state": {"method": "r²SCAN", "program": "dft", "energy_above_hull_meV_per_atom": 0, "magnetic_order": "none"}, "notes_on_the_results": {"notes": ["Two bands meet at the conduction bottom, to within 5 meV."], "on_the_method": {"known_error": "We have no test on bands as narrow as its holes', whose masses depend strongly on the functional, and whose real carriers often hop as small polarons."}}, "run_times": {"this_property": ["r²SCAN single point with band energies (23 atoms, 3×3×3 k-mesh, bands at 16 k-points): 12 s on 4 vCPUs (AMD EPYC).", "r²SCAN single point with band energies, 4 runs (23 atoms, 3×3×3 k-mesh): from 15 s (bands at 71 k-points) to 72 s (bands at 320 k-points) on 16 vCPUs, summing to 2.4 min.", "BoltzTraP2, band interpolation and Boltzmann transport (23 atoms, 6 bands, 143 irreducible k-points): 4 s on 4 vCPUs (AMD EPYC).", "Together these used 39 vCPU-minutes."]}}